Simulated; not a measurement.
{"material": "R-3m CuInO₂(01-12) on P4₂/mmc PtS(110)", "family": "junctions of semiconductors and insulators", "design": {"substrate": "PtS", "film": "CuInO2", "fit": 1}, "method": "One abrupt interface between two stoichiometric slabs in vacuum, at 0 K, with the film strained to the substrate. Indices are on the axes of each space group's standard setting. Each crystal was relaxed beforehand in r²SCAN+rVV10 in VASP. The learned potential PET-MAD ranked its faces and endings, and with D3 chose the arrangement, and but for magnetic metals and some other magnets set the film's thinning and inner displacements and each slab's far face, which DFT holds as they are. r²SCAN+rVV10 in our DFT code (PAW, 480 eV, dipole correction) relaxed up to 6 Å on each side of the interface, and the same atoms of each slab alone, for up to three pairs of endings. The values are those of the pair with the highest work of separation less the cost of its two cuts, which is the potential's less what the bare slabs gain in DFT. Band edges are those of the unstrained bulk crystals in HSE06, plus any spin–orbit shift from r²SCAN in VASP, lined up by the atoms' potentials in each slab's middle, and followed to the interface along any field there.", "check_against_measurements": {"summary": "The valence offsets were compared with published measurements on 103 pairs, whatever face was measured, and the conduction offsets on 40, many of them derived from measured gaps. They were 0.91 and 0.93 eV off (root mean square). Half of the valence offsets were within 0.38 eV, but 19 missed by over 1 eV, and the worst by 3.9 eV. Sorted afterwards, those with a face that is said to be made neutral by a partly filled plane, or with a warning of a field, did no better than predicting no change, and those with a gap of over 6 eV were about 1.2 eV off. The work and the dipole are unchecked. About a fifth of the library was added after this comparison: most of its magnets, ordered alloys and semimetals, every crystal of over 24 atoms, and those with Pr, Nd or a noble gas.", "properties": {"valence offset": {"bar": "missed, with a mean error in a change of 0.92 eV, against a bar of 0.35 and 1.76 for predicting no change", "least_change_taken_as_resolved": "0.95 eV"}, "conduction offset": {"bar": "missed, with a mean error in a change of 0.70 eV, against a bar of 0.35 and 1.42 for predicting no change", "least_change_taken_as_resolved": "0.95 eV"}}}, "known_limit": "Our DFT code often warns that a k-mesh, which is shifted off Γ, lacks the crystal's symmetry. For 107 bulk crystals with that warning, the HSE06 gaps were within 0.1 eV of VASP's. Its effect on the slabs is untested.", "warnings": ["Nothing tests how far the two crystals would react in time, or whether this interface could be grown. Other faces, endings or oxygen contents can give very different values."], "caution": "Some of these results are doubtful; see the notes after them.", "substrate": {"formula": "PtS", "space_group": "P4_2/mmc", "lattice_lengths_A": [3.476, 3.476, 6.121], "face": "(110)", "cells_in_the_ending": 1, "outer_planes_before_relaxing": "Pt, S₂ at 1.2 Å, Pt₂ at 2.5 Å (the cut goes through a plane of Pt₂, and leaves it partly filled, with Pt)", "on_the_relaxed_bare_face": "each element's outermost atom lies at a depth of 0.0 Å for Pt and 0.0 Å for S", "hse06_gap_eV": 1.57, "r2scan_rvv10_gap_without_spin_orbit_coupling_eV": 0.8, "spin_orbit_coupling_included": true, "bare_ionisation_energy_eV": 6.25, "bare_electron_affinity_eV": 4.69}, "film": {"formula": "CuInO2", "space_group": "R-3m", "lattice_lengths_A": [3.299, 3.299, 17.358], "face": "(01-12)", "cells_in_the_ending": 1, "outer_planes_before_relaxing": "O, CuIn at 0.6 Å, O at 1.1 Å, O at 2.7 Å", "on_the_relaxed_bare_face": "each element's outermost atom lies at a depth of 0.0 Å for O, 0.6 Å for Cu and 0.6 Å for In", "note": "The lattice lengths are the unstrained crystal's, and the bare levels the strained film's.", "hse06_gap_eV": 1.69, "r2scan_rvv10_gap_without_spin_orbit_coupling_eV": 0.66, "spin_orbit_coupling_included": true, "bare_ionisation_energy_eV": 5.66, "bare_electron_affinity_eV": 3.98}, "fit": "3 cells of CuInO₂(01-12) on 2 of PtS(110), with [01-1-1] along [001], in 60.2 Å² and 180 atoms; the film is strained by +0.5% and −0.7% in the plane and +0.1% along its normal", "values": {"valence_offset_eV": -0.13, "conduction_offset_eV": -0.01, "work_of_separation_J_per_m2": 0.83, "shortest_distance_across_A": 2.63, "interface_dipole_eV": -0.72, "alignment": "between types I and II, as the two conduction edges are nearly level"}, "standard_errors": {}, "definitions": {"valence_offset_eV": "The film's valence edge less the substrate's.", "conduction_offset_eV": "The film's conduction edge less the substrate's.", "work_of_separation_J_per_m2": "The energy to part the interface into two relaxed slabs, with the film still strained.", "shortest_distance_across_A": "The shortest distance between an atom of the substrate and one of the film.", "interface_dipole_eV": "How far joining raises the film's levels against the substrate's, from where a common vacuum level puts them."}, "search": ["the learned potential PET-MAD, with D3's dispersion, relaxed 32 placings, and has a work of separation of 0.89 J/m² for this one", "PtS ends, before relaxing and in one cell of its face, in Pt, S₂ at 1.2 Å, Pt₂ at 2.5 Å (the cut goes through a plane of Pt₂, and leaves it partly filled, with Pt)", "CuInO₂ ends, before relaxing and in one cell of its face, in O, CuIn at 0.6 Å, O at 1.1 Å, O at 2.7 Å"], "other_endings": [], "bonding": "shortest distance across 2.63 Å (Cu–Pt, the film's atom first); contacts within 1.17 times their covalent radii and 0.7 Å of both atoms' shortest: Cu–Pt 5.0 per nm² at 2.63–2.87 Å, In–S 1.7 per nm² at 2.72 Å, In–Pt 1.7 per nm² at 2.94 Å", "structure": {"cell_A": [[0.0, 6.121, 0.0], [-9.833, 0.0, 0.0], [0.0, 0.0, 60.48]], "symbols": "Pt S S Pt Pt S S Pt Pt S S Pt Pt S S Pt Pt S S Pt Pt S S Pt Pt S S Pt Pt S S Pt Pt S S Pt Pt S S Pt Pt S S Pt Pt S S Pt Pt S S Pt Pt S S Pt Pt S S Pt Pt S S Pt Pt S S Pt Pt S S Pt O Cu In O O Cu In O O Cu In O O Cu In O O Cu In O O Cu In O O Cu In O O Cu In O O Cu In O O Cu In O O Cu In O O Cu In O O Cu In O O Cu In O O Cu In O O Cu In O O Cu In O O Cu In O O Cu In O O Cu In O O Cu In O O Cu In O O Cu In O O Cu In O O Cu In O O Cu In O O Cu In O", "substrate_atoms": 72, "positions_from_the_learned_potential_A": [[-1.62, 5.68, 7.91], [-5.12, 1.29, 7.98], [-4.73, 4.38, 7.98], [-3.78, 6.05, 9.34], [-1.17, 2.95, 9.24], [-2.5, 1.51, 10.52], [-2.41, 4.54, 10.53], [-1.21, 6.11, 11.72], [-3.67, 3.05, 11.76], [-4.92, 1.53, 12.96], [-4.92, 4.59, 12.96], [-3.69, 0.0, 14.19], [-1.23, 3.06, 14.19], [-2.46, 1.53, 15.42], [-2.46, 4.59, 15.42], [-1.23, 0.0, 16.65], [-3.69, 3.06, 16.65], [-4.92, 1.53, 17.88], [-4.92, 4.59, 17.88], [-3.69, 0.0, 19.11], [-1.23, 3.06, 19.11], [-2.46, 1.53, 20.34], [-2.46, 4.59, 20.34], [-1.23, 0.0, 21.57], [-3.69, 3.06, 21.57], [-4.92, 1.53, 22.8], [-4.92, 4.59, 22.8], [-3.69, 6.11, 24.04], [-1.2, 3.05, 24.08], [-2.42, 1.49, 25.28], [-2.51, 4.56, 25.29], [-1.18, 6.04, 26.52], [-3.72, 2.96, 26.54], [-4.81, 1.32, 27.77], [-5.26, 4.29, 27.71], [-1.64, 2.7, 28.36], [-6.53, 5.68, 7.91], [-0.2, 1.29, 7.98], [-9.65, 4.38, 7.98], [-8.7, 6.05, 9.34], [-6.08, 2.95, 9.24], [-7.42, 1.51, 10.52], [-7.32, 4.54, 10.53], [-6.13, 6.11, 11.72], [-8.59, 3.05, 11.76], [0.0, 1.53, 12.96], [0.0, 4.59, 12.96], [-8.6, 0.0, 14.19], [-6.15, 3.06, 14.19], [-7.37, 1.53, 15.42], [-7.37, 4.59, 15.42], [-6.15, 0.0, 16.65], [-8.6, 3.06, 16.65], [-9.83, 1.53, 17.88], [-9.83, 4.59, 17.88], [-8.6, 0.0, 19.11], [-6.15, 3.06, 19.11], [-7.37, 1.53, 20.34], [-7.37, 4.59, 20.34], [-6.15, 0.0, 21.57], [-8.6, 3.06, 21.57], [-9.83, 1.53, 22.8], [-9.83, 4.59, 22.8], [-8.57, 6.11, 23.96], [-6.13, 3.06, 24.02], [-7.33, 1.48, 25.19], [-7.43, 4.57, 25.2], [-6.13, 6.01, 26.48], [-8.76, 2.98, 26.31], [-9.7, 1.39, 27.68], [-0.16, 4.36, 27.69], [-6.69, 2.53, 27.9], [-3.38, 2.31, 52.57], [-3.38, 0.58, 51.98], [-1.74, 3.46, 51.98], [-3.38, 4.9, 51.56], [-1.74, 3.29, 49.83], [-1.74, 1.55, 49.27], [-3.38, 4.63, 49.37], [-1.74, 5.92, 48.78], [-3.38, 4.18, 47.22], [-3.38, 2.43, 46.65], [-1.74, 5.49, 46.65], [-3.38, 0.69, 46.08], [-1.74, 5.08, 44.51], [-1.74, 3.33, 43.93], [-3.38, 0.27, 43.93], [-1.74, 1.59, 43.36], [-3.38, 5.97, 41.79], [-3.38, 4.23, 41.22], [-1.74, 1.17, 41.22], [-3.38, 2.49, 40.65], [-1.74, 0.75, 39.08], [-1.74, 5.13, 38.5], [-3.38, 2.07, 38.5], [-1.74, 3.38, 37.93], [-3.38, 1.65, 36.36], [-3.38, 6.02, 35.79], [-1.74, 2.96, 35.79], [-0.1, 4.28, 35.22], [-1.74, 2.52, 33.66], [-1.75, 0.77, 33.12], [-3.39, 3.83, 33.05], [-1.77, 5.14, 32.58], [-3.43, 3.45, 30.88], [-0.2, 1.75, 30.51], [-1.73, 4.77, 30.37], [-0.16, 6.11, 30.2], [-6.65, 2.31, 52.57], [-6.65, 0.58, 51.98], [-5.02, 3.46, 51.98], [-6.65, 4.9, 51.56], [-5.02, 3.29, 49.83], [-5.01, 1.55, 49.27], [-6.65, 4.63, 49.37], [-5.02, 5.92, 48.78], [-6.65, 4.18, 47.22], [-6.65, 2.43, 46.65], [-5.02, 5.49, 46.65], [-6.65, 0.69, 46.08], [-5.02, 5.08, 44.51], [-5.02, 3.33, 43.93], [-6.65, 0.27, 43.93], [-5.02, 1.59, 43.36], [-6.65, 5.97, 41.79], [-6.65, 4.23, 41.22], [-5.02, 1.17, 41.22], [-6.65, 2.49, 40.65], [-5.02, 0.75, 39.08], [-5.02, 5.13, 38.5], [-6.65, 2.07, 38.5], [-5.02, 3.38, 37.93], [-6.65, 1.65, 36.36], [-6.65, 6.02, 35.79], [-5.02, 2.96, 35.79], [-3.38, 4.28, 35.22], [-5.02, 2.53, 33.66], [-5.01, 0.78, 33.13], [-6.64, 3.87, 33.06], [-5.0, 5.18, 32.53], [-6.68, 3.54, 30.93], [-3.23, 1.72, 30.29], [-5.01, 4.93, 30.32], [-3.29, 6.07, 29.94], [-0.1, 2.31, 52.57], [-0.1, 0.58, 51.98], [-8.29, 3.46, 51.98], [-0.1, 4.9, 51.56], [-8.29, 3.29, 49.83], [-8.29, 1.55, 49.27], [-0.1, 4.63, 49.37], [-8.29, 5.92, 48.78], [-0.1, 4.18, 47.22], [-0.1, 2.43, 46.65], [-8.29, 5.49, 46.65], [-0.1, 0.69, 46.08], [-8.29, 5.08, 44.51], [-8.29, 3.33, 43.93], [-0.1, 0.27, 43.93], [-8.29, 1.59, 43.36], [-0.1, 5.97, 41.79], [-0.1, 4.23, 41.22], [-8.29, 1.17, 41.22], [-0.1, 2.49, 40.65], [-8.29, 0.75, 39.08], [-8.29, 5.13, 38.5], [-0.1, 2.07, 38.5], [-8.29, 3.38, 37.93], [-0.1, 1.65, 36.36], [-0.1, 6.02, 35.79], [-8.29, 2.96, 35.79], [-6.65, 4.28, 35.22], [-8.29, 2.55, 33.67], [-8.28, 0.81, 33.17], [-0.1, 3.88, 33.1], [-8.28, 5.19, 32.63], [-0.03, 3.5, 31.0], [-6.73, 1.78, 30.42], [-8.31, 4.94, 30.44], [-6.7, 0.03, 29.95]], "relaxed_positions_A": [[-1.62, 5.68, 7.91], [-5.12, 1.29, 7.98], [-4.73, 4.38, 7.98], [-3.78, 6.05, 9.34], [-1.17, 2.95, 9.24], [-2.5, 1.51, 10.52], [-2.41, 4.54, 10.53], [-1.21, 6.11, 11.72], [-3.67, 3.05, 11.76], [-4.92, 1.53, 12.96], [-4.92, 4.59, 12.96], [-3.69, 0.0, 14.19], [-1.23, 3.06, 14.19], [-2.46, 1.53, 15.42], [-2.46, 4.59, 15.42], [-1.23, 0.0, 16.65], [-3.69, 3.06, 16.65], [-4.92, 1.53, 17.88], [-4.92, 4.59, 17.88], [-3.69, 0.0, 19.11], [-1.23, 3.06, 19.11], [-2.46, 1.53, 20.34], [-2.46, 4.59, 20.34], [-1.23, 0.0, 21.57], [-3.69, 3.06, 21.57], [-4.92, 1.53, 22.8], [-4.92, 4.59, 22.8], [-3.68, 6.11, 24.04], [-1.22, 3.06, 24.06], [-2.41, 1.49, 25.27], [-2.5, 4.57, 25.29], [-1.18, 6.05, 26.53], [-3.74, 2.96, 26.52], [-4.81, 1.35, 27.77], [-5.23, 4.3, 27.72], [-1.66, 2.69, 28.34], [-6.53, 5.68, 7.91], [-0.2, 1.29, 7.98], [-9.65, 4.38, 7.98], [-8.7, 6.05, 9.34], [-6.08, 2.95, 9.24], [-7.42, 1.51, 10.52], [-7.32, 4.54, 10.53], [-6.13, 6.11, 11.72], [-8.59, 3.05, 11.76], [0.0, 1.53, 12.96], [0.0, 4.59, 12.96], [-8.6, 0.0, 14.19], [-6.15, 3.06, 14.19], [-7.37, 1.53, 15.42], [-7.37, 4.59, 15.42], [-6.15, 0.0, 16.65], [-8.6, 3.06, 16.65], [-9.83, 1.53, 17.88], [-9.83, 4.59, 17.88], [-8.6, 0.0, 19.11], [-6.15, 3.06, 19.11], [-7.37, 1.53, 20.34], [-7.37, 4.59, 20.34], [-6.15, 0.0, 21.57], [-8.6, 3.06, 21.57], [-9.83, 1.53, 22.8], [-9.83, 4.59, 22.8], [-8.58, 6.12, 23.98], [-6.16, 3.06, 24.01], [-7.34, 1.49, 25.21], [-7.44, 4.57, 25.22], [-6.09, 6.02, 26.48], [-8.78, 2.99, 26.37], [-9.7, 1.4, 27.75], [-0.18, 4.37, 27.73], [-6.66, 2.56, 27.92], [-3.37, 2.28, 52.6], [-3.37, 0.55, 52.01], [-1.73, 3.42, 52.0], [-3.37, 4.87, 51.59], [-1.73, 3.26, 49.85], [-1.73, 1.52, 49.29], [-3.37, 4.59, 49.4], [-1.73, 5.89, 48.8], [-3.37, 4.15, 47.25], [-3.37, 2.4, 46.68], [-1.73, 5.46, 46.68], [-3.37, 0.66, 46.1], [-1.73, 5.04, 44.53], [-1.73, 3.3, 43.96], [-3.37, 0.24, 43.96], [-1.73, 1.56, 43.39], [-3.37, 5.94, 41.82], [-3.37, 4.2, 41.24], [-1.73, 1.14, 41.24], [-3.37, 2.45, 40.67], [-1.73, 0.72, 39.1], [-1.73, 5.09, 38.53], [-3.37, 2.03, 38.53], [-1.73, 3.35, 37.96], [-3.37, 1.62, 36.39], [-3.37, 5.99, 35.81], [-1.73, 2.93, 35.81], [-0.09, 4.25, 35.24], [-1.73, 2.51, 33.67], [-1.74, 0.77, 33.13], [-3.38, 3.82, 33.08], [-1.76, 5.14, 32.59], [-3.42, 3.43, 30.91], [-0.16, 1.71, 30.58], [-1.73, 4.77, 30.41], [-0.14, 6.08, 30.18], [-6.65, 2.28, 52.6], [-6.65, 0.55, 52.01], [-5.01, 3.42, 52.0], [-6.65, 4.87, 51.59], [-5.01, 3.26, 49.85], [-5.01, 1.52, 49.29], [-6.65, 4.59, 49.4], [-5.01, 5.89, 48.8], [-6.65, 4.15, 47.25], [-6.65, 2.4, 46.68], [-5.01, 5.46, 46.68], [-6.65, 0.66, 46.1], [-5.01, 5.04, 44.53], [-5.01, 3.3, 43.96], [-6.65, 0.24, 43.96], [-5.01, 1.56, 43.39], [-6.65, 5.94, 41.82], [-6.65, 4.2, 41.24], [-5.01, 1.14, 41.24], [-6.65, 2.45, 40.67], [-5.01, 0.72, 39.1], [-5.01, 5.09, 38.53], [-6.65, 2.03, 38.53], [-5.01, 3.35, 37.96], [-6.65, 1.62, 36.39], [-6.65, 5.99, 35.81], [-5.01, 2.93, 35.81], [-3.37, 4.25, 35.24], [-5.02, 2.52, 33.67], [-5.01, 0.77, 33.14], [-6.64, 3.85, 33.1], [-5.0, 5.16, 32.55], [-6.67, 3.51, 30.94], [-3.21, 1.71, 30.29], [-5.01, 4.91, 30.36], [-3.29, 6.05, 29.92], [-0.09, 2.28, 52.6], [-0.09, 0.55, 52.01], [-8.29, 3.42, 52.0], [-0.09, 4.87, 51.59], [-8.29, 3.26, 49.85], [-8.29, 1.52, 49.29], [-0.09, 4.59, 49.4], [-8.29, 5.89, 48.8], [-0.09, 4.15, 47.25], [-0.09, 2.4, 46.68], [-8.29, 5.46, 46.68], [-0.09, 0.66, 46.1], [-8.29, 5.04, 44.53], [-8.29, 3.3, 43.96], [-0.09, 0.24, 43.96], [-8.29, 1.56, 43.39], [-0.09, 5.94, 41.82], [-0.09, 4.2, 41.24], [-8.29, 1.14, 41.24], [-0.09, 2.45, 40.67], [-8.29, 0.72, 39.1], [-8.29, 5.09, 38.53], [-0.09, 2.03, 38.53], [-8.29, 3.35, 37.96], [-0.09, 1.62, 36.39], [-0.09, 5.99, 35.81], [-8.29, 2.93, 35.81], [-6.65, 4.25, 35.24], [-8.28, 2.54, 33.68], [-8.28, 0.8, 33.17], [-0.09, 3.87, 33.13], [-8.27, 5.18, 32.63], [-0.03, 3.48, 31.02], [-6.75, 1.75, 30.41], [-8.3, 4.9, 30.46], [-6.7, 0.0, 29.94]], "largest_force_eV_per_A": 0.034}, "notes_on_the_results": {"warnings": ["PtS's bare levels, and so the dipole, are those of its partly filled plane, and may be far from a real surface's. So may the line-up, where the crystals hardly bond.", "The joined cell has next to no gap in r²SCAN, so the offsets depend on how the states there are filled.", "The joined cell has rearranged, moving an atom of Pt in PtS by 1.3 Å, and another search could end elsewhere.", "Alone, the slab of PtS has rearranged, moving an atom of Pt by 1.2 Å, much as in the joined cell. Its bare levels are that slab's, and the work is measured against it."]}, "run_times": ["structure search with the learned potential PET-MAD and D3 (180 atoms): 265 s on 16 vCPUs (AMD EPYC).", "r²SCAN+rVV10 potentials and edges of a bulk crystal in our DFT code, 2 runs (4 atoms): 5 to 8 s each on 16 vCPUs (AMD EPYC, Intel Xeon).", "HSE06 band edges of a bulk crystal in our DFT code, 2 runs (4 atoms): 8 to 9 s each on 16 vCPUs (AMD EPYC, Intel Xeon).", "r²SCAN+rVV10 relaxation of a slab in our DFT code, 3 runs (72 to 180 atoms): 134 to 1,060 s each on 16 vCPUs (Intel Xeon).", "r²SCAN+rVV10 single point of a slab in our DFT code, 3 runs (72 to 180 atoms): 49 to 283 s each on 16 vCPUs (Intel Xeon)."]}